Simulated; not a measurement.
{"formula": "YSiTe3", "space_group": "P-31m", "property": "band gap", "method": {"name": "HSE06, without phonons or spin–orbit coupling, but for the values that name the coupling", "program": "dft", "known_error": "In our tests on 150 semiconductors to which it gave 1 to 4 eV, HSE06 missed the measured gap by 0.3 eV on average, and was up to about 1 eV too narrow in ionic ones."}, "notes": ["HSE06's band edges were sought on its k-mesh, at points where the ground state's bands lie at or near their edges, and where its own levels pointed to a narrower gap. So a place that symmetry doesn't fix is usually taken from those bands, and is only rough.", "The change that spin–orbit coupling makes to the gap is from HSE06 made self-consistent with it.", "In our tests on 16 gaps under 4 eV, HSE06 with the coupling was 0.2 eV narrower than measured on average, and it can be 1 eV narrower in an ionic crystal.", "Coordinates of k are in the reciprocal axes of the conventional cell."], "caution": "The crystal's structure or ground state is in some doubt; see the notes after the results.", "values": {"band_gap_eV": 1.49, "gap_type": "indirect", "valence_top_at": "Γ", "conduction_bottom_at": "near k = (0.67, −0.33, 0.07)", "least_direct_gap_eV": 1.71, "least_direct_gap_at": "near k = (0.67, −0.33, 0.25)", "band_gap_with_spin_orbit_eV": 1.21, "least_direct_gap_with_spin_orbit_eV": 1.53}, "structure": {"cell": {"a": 7.253, "c": 7.291}, "sites": [["Y", "2c", "1/3", "2/3", 0], ["Si", "2e", 0, 0, 0.1581], ["Te", "6k", 0.3307, 0, 0.2649]], "relaxed_in": "r²SCAN+rVV10", "starting_structure": "a guess, made by putting other elements into another crystal's structure, and relaxing or resizing it with learned potentials"}, "ground_state": {"method": "r²SCAN+rVV10", "program": "dft", "energy_above_hull_meV_per_atom": 7, "band_gap_eV": 1.12, "band_gap_with_spin_orbit_eV": 0.87, "magnetic_order": "none"}, "notes_on_the_results": {"notes": ["The remaining notes are on the crystal's structure and ground state.", "The crystal lies 7 meV per atom above another structure of this formula, one from our own calculations in space group P-1."]}, "run_times": {"this_property": ["HSE06 single point with band energies, 2 runs (10 atoms): 15 s (12 k-points, bands at 2 k-points) and 44 s (4×4×4 k-mesh, bands at 4 k-points) on 16 vCPUs (AMD EPYC).", "HSE06+SOC single point with band energies (10 atoms, 12 k-points, bands at 2 k-points): 1.8 min on 16 vCPUs (AMD EPYC).", "Together these used 44 vCPU-minutes."]}}